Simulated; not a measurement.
{"formula": "CsTiSeS2", "space_group": "P-1", "property": "effective masses", "method": {"name": "r²SCAN+rVV10 without spin–orbit coupling or phonons, as the bare bands' conductivity masses, averaged over each edge's carriers at 300 K", "program": "The DFT code and BoltzTraP2 26.3.1", "known_error": "In our tests against HSE06 with spin–orbit coupling, r²SCAN's mean masses were 8% off for the electrons of 12 semiconductors and 13% off for the holes of nine, which were mostly too light."}, "notes": ["A carrier's mass is the harmonic mean over directions.", "The distance to the next band is the least at one k-point, among the states within 0.1 eV of the edge.", "Coordinates of k are in the reciprocal axes of the conventional cell.", "The remaining notes are on the crystal's structure and ground state.", "The gap in r²SCAN+rVV10 is typically 20 to 30% too narrow, by our tests."], "caution": "The crystal's structure or ground state is in some doubt; see the notes after the results.", "structure": {"cell": {"a": 6.279, "b": 7.571, "c": 8.235, "alpha": 96.19, "beta": 119.45, "gamma": 111.29}, "sites": [["Cs", "2i", 0.1388, 0.1353, 0.3409], ["Ti", "2i", 0.21, 0.4961, 0.9382], ["Se", "2i", 0.1141, 0.5988, 0.4336], ["S", "2i", 0.242, 0.7473, 0.1444], ["S", "2i", 0.4146, 0.3046, 1.072]], "relaxed_in": "r²SCAN+rVV10", "starting_structure": "a guess, made by putting other elements into another crystal's structure, and relaxing or resizing it with learned potentials"}, "values": {"electron_mass_mₑ": 1.9, "electron_masses_by_direction_mₑ": {"at 3° from a": 0.7, "at 12° from the normal to the ab plane": 11, "at 22° from b": 18}, "electron_density_of_states_mass_mₑ": 4.1, "effective_density_of_conduction_states_at_300_K_per_cm3": 2.1e+20, "conduction_bottom_at": "zone-boundary point k = (0.5, −0.5, 0)", "distance_to_the_next_conduction_band_eV": 0.14, "hole_mass_mₑ": 1.6, "hole_masses_by_direction_mₑ": {"at 5° from c": 0.73, "at 9° from [1−10]": 2.5, "at 22° from the normal to the bc plane": 9.2}, "hole_density_of_states_mass_mₑ": 3.4, "effective_density_of_valence_states_at_300_K_per_cm3": 1.6e+20, "valence_top_at": "zone-boundary point k = (0.5, 0, −0.5)", "distance_to_the_next_valence_band_eV": 0.31}, "ground_state": {"method": "r²SCAN+rVV10", "program": "dft", "energy_above_hull_meV_per_atom": 4, "magnetic_order": "none"}, "notes_on_the_results": {"notes": ["The remaining notes are on the crystal's structure and ground state.", "The crystal's relaxation moved far from the starting structure."]}, "run_times": {"this_property": ["r²SCAN+rVV10 single point with band energies, 5 runs (10 atoms, 36 k-points): from 8 s (bands at 106 k-points) to 15 s (bands at 320 k-points) on 16 vCPUs, summing to 60 s.", "BoltzTraP2, band interpolation and Boltzmann transport (10 atoms, 4 bands, 618 irreducible k-points): 8 s on 4 vCPUs (Intel Xeon).", "Together these used 17 vCPU-minutes."]}}